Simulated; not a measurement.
{"material": "P-4m2 InGaAs₂(112) [zincblende (110)] on P-3m1 CaMg₂N₂(10-11)", "family": "junctions of semiconductors and insulators", "design": {"substrate": "CaMg2N2", "film": "InGaAs2", "fit": 1}, "method": "One abrupt interface between two stoichiometric slabs in vacuum, at 0 K, with the film strained to the substrate. Indices are on the axes of each space group's standard setting. Each crystal was relaxed beforehand in r²SCAN+rVV10 in VASP. The learned potential PET-MAD ranked its faces and endings, and with D3 chose the arrangement, and but for magnetic metals and some other magnets set the film's thinning and inner displacements and each slab's far face, which DFT holds as they are. r²SCAN+rVV10 in our DFT code (PAW, 480 eV, dipole correction) relaxed up to 6 Å on each side of the interface, and the same atoms of each slab alone, for up to three pairs of endings. The values are those of the pair with the highest work of separation less the cost of its two cuts, which is the potential's less what the bare slabs gain in DFT. Band edges are those of the unstrained bulk crystals in HSE06, plus any spin–orbit shift from r²SCAN in VASP, lined up by the atoms' potentials in each slab's middle, and followed to the interface along any field there.", "check_against_measurements": {"summary": "The valence offsets were compared with published measurements on 103 pairs, whatever face was measured, and the conduction offsets on 40, many of them derived from measured gaps. They were 0.91 and 0.93 eV off (root mean square). Half of the valence offsets were within 0.38 eV, but 19 missed by over 1 eV, and the worst by 3.9 eV. Sorted afterwards, those with a face that is said to be made neutral by a partly filled plane, or with a warning of a field, did no better than predicting no change, and those with a gap of over 6 eV were about 1.2 eV off. The work and the dipole are unchecked. About a fifth of the library was added after this comparison: most of its magnets, ordered alloys and semimetals, every crystal of over 24 atoms, and those with Pr, Nd or a noble gas.", "properties": {"valence offset": {"bar": "missed, with a mean error in a change of 0.92 eV, against a bar of 0.35 and 1.76 for predicting no change", "least_change_taken_as_resolved": "0.95 eV"}, "conduction offset": {"bar": "missed, with a mean error in a change of 0.70 eV, against a bar of 0.35 and 1.42 for predicting no change", "least_change_taken_as_resolved": "0.95 eV"}}}, "warnings": ["InGaAs₂ is a small ordered cell, which stands for a crystal whose mixed atoms are usually disordered. Its gap and band edges may differ from a random one's by a few tenths of an eV.", "Nothing tests how far the two crystals would react in time, or whether this interface could be grown. Other faces, endings or oxygen contents can give very different values."], "substrate": {"formula": "CaMg2N2", "space_group": "P-3m1", "lattice_lengths_A": [3.523, 3.523, 6.041], "face": "(10-11)", "cells_in_the_ending": 1, "outer_planes_before_relaxing": "Mg, CaN at 0.7 Å, N at 1.0 Å, Mg at 1.7 Å", "on_the_relaxed_bare_face": "each element's outermost atom lies at a depth of 0.0 Å for Mg, 0.5 Å for N and 0.6 Å for Ca", "hse06_gap_eV": 3.31, "r2scan_rvv10_gap_without_spin_orbit_coupling_eV": 2.78, "spin_orbit_coupling_included": false, "bare_ionisation_energy_eV": 3.79, "bare_electron_affinity_eV": 0.49}, "film": {"formula": "InGaAs2", "space_group": "P-4m2", "lattice_lengths_A": [4.129, 4.129, 5.929], "face": "(112)", "cells_in_the_ending": 1, "outer_planes_before_relaxing": "InGaAs₂, InGaAs₂ at 2.2 Å", "on_the_relaxed_bare_face": "each element's outermost atom lies at a depth of 0.0 Å for As, 0.7 Å for In and 0.8 Å for Ga", "note": "The lattice lengths are the unstrained crystal's, and the bare levels the strained film's.", "hse06_gap_eV": 0.56, "r2scan_rvv10_gap_without_spin_orbit_coupling_eV": 0.33, "spin_orbit_coupling_included": true, "bare_ionisation_energy_eV": 5.03, "bare_electron_affinity_eV": 4.47}, "fit": "2 cells of InGaAs₂(112) on 4 of CaMg₂N₂(10-11), with [11-1] along [01-1-1], in 95.4 Å² and 228 atoms; the film is strained by +3.2% and −4.9% in the plane and +1.4% along its normal", "values": {"valence_offset_eV": 0.38, "conduction_offset_eV": -2.37, "work_of_separation_J_per_m2": 0.61, "shortest_distance_across_A": 2.02, "interface_dipole_eV": 1.61, "alignment": "straddling (type I), with the lower conduction edge in InGaAs₂ and the higher valence edge in InGaAs₂"}, "standard_errors": {}, "definitions": {"valence_offset_eV": "The film's valence edge less the substrate's.", "conduction_offset_eV": "The film's conduction edge less the substrate's.", "work_of_separation_J_per_m2": "The energy to part the interface into two relaxed slabs, with the film still strained.", "shortest_distance_across_A": "The shortest distance between an atom of the substrate and one of the film.", "interface_dipole_eV": "How far joining raises the film's levels against the substrate's, from where a common vacuum level puts them."}, "search": ["the learned potential PET-MAD, with D3's dispersion, relaxed 32 placings, and has a work of separation of 0.70 J/m² for this one", "CaMg₂N₂ ends, before relaxing and in one cell of its face, in Mg, CaN at 0.7 Å, N at 1.0 Å, Mg at 1.7 Å", "InGaAs₂ ends, before relaxing and in one cell of its face, in InGaAs₂, InGaAs₂ at 2.2 Å", "InGaAs₂'s indices are on its ordered cell's axes, and its (112) is the (110) face of its parent zincblende"], "other_endings": [], "bonding": "shortest distance across 2.02 Å (Ga–N, the film's atom first); contacts within 1.17 times their covalent radii and 0.7 Å of both atoms' shortest: Ga–N 1.0 per nm² at 2.02 Å, In–N 1.0 per nm² at 2.34 Å, As–Mg 3.1 per nm² at 2.83–3.01 Å, In–Mg 2.1 per nm² at 2.95–3.26 Å, As–Ca 3.1 per nm² at 3.02–3.28 Å, In–Ca 1.0 per nm² at 3.65 Å", "structure": {"cell_A": [[-5.285, 6.768, 0.0], [-8.808, -6.768, 0.0], [0.0, 0.0, 56.0]], "symbols": "Mg N Ca N Mg Mg N Ca N Mg Mg N Ca N Mg Mg N Ca N Mg Mg N Ca N Mg Mg N Ca N Mg Mg N Ca N Mg Mg N Ca N Mg Mg N Ca N Mg Mg N Ca N Mg Mg N Ca N Mg Mg N Ca N Mg Mg N Ca N Mg Mg N Ca N Mg Mg N Ca N Mg Mg N Ca N Mg Mg N Ca N Mg Mg N Ca N Mg Mg N Ca N Mg Mg N Ca N Mg Mg N Ca N Mg Mg N Ca N Mg Mg N Ca N Mg Mg N Ca N Mg Mg N Ca N Mg Mg N Ca N Mg Mg N Ca N Mg Mg N Ca N Mg As In Ga As As In Ga As As In Ga As As In Ga As As In Ga As As In Ga As As In Ga As As In Ga As As In Ga As As In Ga As As In Ga As As In Ga As As In Ga As As In Ga As As In Ga As As In Ga As As In Ga As As In Ga As As In Ga As As In Ga As As In Ga As As In Ga As", "substrate_atoms": 140, "positions_from_the_learned_potential_A": [[-10.57, 2.34, 7.31], [-8.81, 3.3, 7.84], [-5.28, -1.42, 7.95], [-10.57, 0.38, 8.28], [-8.81, 1.32, 8.94], [-8.81, 3.8, 9.89], [-5.28, -2.02, 10.56], [-3.52, -0.13, 10.76], [-8.81, 1.79, 10.97], [-5.29, -4.02, 11.59], [-5.28, -1.59, 12.64], [-3.52, -0.64, 13.3], [-8.81, 1.27, 13.47], [-5.28, -3.6, 13.65], [-3.52, -2.64, 14.31], [-3.52, -0.22, 15.36], [-8.81, 0.74, 16.02], [-10.57, 2.64, 16.2], [-3.52, -2.22, 16.38], [-5.28, -1.27, 17.03], [-8.81, 1.16, 18.09], [-10.57, 2.12, 18.74], [-8.81, 4.02, 18.92], [-5.28, -0.85, 19.1], [-10.57, 0.11, 19.76], [-10.6, 2.53, 20.84], [-8.81, 3.5, 21.34], [-5.27, -1.33, 21.63], [-10.61, 0.54, 21.87], [-8.8, 1.44, 22.49], [-8.76, 3.93, 23.35], [-5.22, -1.89, 24.04], [-10.6, -0.17, 24.48], [-8.7, 2.09, 24.41], [-5.12, -3.73, 25.15], [-7.05, 2.34, 7.31], [-5.29, 3.3, 7.84], [-7.04, 5.35, 7.95], [-7.05, 0.38, 8.28], [-5.29, 1.32, 8.94], [-5.28, 3.8, 9.89], [-7.05, 4.75, 10.56], [-5.29, 6.64, 10.76], [-5.28, 1.79, 10.97], [-7.05, 2.75, 11.59], [-7.05, 5.18, 12.64], [-5.28, 6.13, 13.3], [-5.28, 1.27, 13.47], [-7.05, 3.17, 13.65], [-5.28, 4.12, 14.31], [-5.28, 6.55, 15.36], [-5.28, 0.74, 16.02], [-7.05, 2.64, 16.2], [-5.28, 4.54, 16.38], [-1.76, -1.27, 17.03], [-5.28, 1.16, 18.09], [-7.05, 2.12, 18.74], [-5.28, 4.02, 18.92], [-1.76, -0.85, 19.1], [-7.05, 0.11, 19.76], [-7.04, 2.53, 20.81], [-5.29, 3.45, 21.48], [-1.75, -1.34, 21.61], [-7.04, 0.52, 21.82], [-5.31, 1.45, 22.57], [-5.26, 4.05, 23.44], [-7.04, 4.94, 24.03], [-7.17, -0.05, 24.65], [-5.28, 1.87, 24.79], [-7.06, 3.09, 25.15], [-3.53, 2.34, 7.31], [-10.57, -3.47, 7.84], [-12.33, -1.42, 7.95], [-3.53, 0.38, 8.28], [-1.77, 1.32, 8.94], [-10.57, -2.97, 9.89], [-12.33, -2.02, 10.56], [-10.57, -0.13, 10.76], [-1.76, 1.79, 10.97], [-3.52, 2.75, 11.59], [-12.33, -1.59, 12.64], [-10.57, -0.64, 13.3], [-1.76, 1.27, 13.47], [-3.52, 3.17, 13.65], [-10.57, -2.64, 14.31], [-10.57, -0.22, 15.36], [-1.76, 0.74, 16.02], [-3.52, 2.64, 16.2], [-10.57, -2.22, 16.38], [-12.33, -1.27, 17.03], [-1.76, 1.16, 18.09], [-3.52, 2.12, 18.74], [-10.57, -2.75, 18.92], [-12.33, -0.85, 19.1], [-3.52, 0.11, 19.76], [-3.52, 2.53, 20.84], [-10.56, -3.24, 21.36], [-12.32, -1.32, 21.63], [-3.54, 0.54, 21.85], [-1.74, 1.41, 22.53], [-10.54, -2.84, 23.37], [-12.29, -1.89, 24.08], [-3.55, -0.18, 24.48], [-1.69, 2.09, 24.45], [-3.42, 3.0, 25.1], [-8.81, -4.42, 7.31], [-7.05, -3.47, 7.84], [-8.8, -1.42, 7.95], [-8.81, -6.39, 8.28], [-12.33, 1.32, 8.94], [-7.05, -2.97, 9.89], [-8.81, -2.02, 10.56], [-7.05, -0.13, 10.76], [-7.05, -4.98, 10.97], [-8.81, -4.02, 11.59], [-8.81, -1.59, 12.64], [-7.05, -0.64, 13.3], [-12.33, 1.27, 13.47], [-8.81, -3.6, 13.65], [-7.05, -2.64, 14.31], [-7.05, -0.22, 15.36], [-12.33, 0.74, 16.02], [-8.81, -4.13, 16.2], [-7.05, -2.22, 16.38], [-8.81, -1.27, 17.03], [-12.33, 1.16, 18.09], [-8.81, -4.65, 18.74], [-7.05, -2.75, 18.92], [-8.81, -0.85, 19.1], [-8.81, -6.66, 19.76], [-8.81, -4.25, 20.82], [-7.07, -3.32, 21.52], [-8.8, -1.36, 21.62], [-8.8, -6.23, 21.8], [-7.11, -5.32, 22.59], [-7.0, -2.7, 23.48], [-8.81, -1.85, 24.09], [-5.44, 6.6, 24.81], [-7.05, -4.89, 24.92], [-8.84, -3.73, 25.16], [-9.55, 0.54, 48.69], [-7.42, 5.08, 47.98], [-9.15, -1.74, 47.9], [-6.91, -2.52, 48.54], [-6.16, 0.5, 46.29], [-8.63, 1.41, 46.36], [-5.98, -1.96, 46.31], [-3.63, -2.75, 46.15], [-7.04, -2.85, 44.23], [-5.09, 1.47, 44.11], [-7.74, 4.82, 44.12], [-9.77, 0.69, 44.08], [-8.84, 3.93, 42.11], [-6.01, -1.92, 42.03], [-8.66, 1.46, 42.03], [-6.3, 0.69, 41.95], [-9.74, 0.57, 40.0], [-6.91, -5.27, 39.92], [-5.16, 1.49, 39.92], [-7.2, -2.67, 39.84], [-6.23, 0.59, 37.89], [-8.69, 1.52, 37.81], [-6.06, -1.87, 37.81], [-3.7, -2.65, 37.73], [-7.13, -2.76, 35.78], [-5.19, 1.55, 35.7], [-6.96, -5.23, 35.7], [-9.89, 0.76, 35.62], [-3.63, -2.74, 33.67], [-6.09, -1.81, 33.59], [-8.74, 1.56, 33.59], [-6.38, 0.79, 33.51], [-9.84, 0.64, 31.6], [-2.56, -1.81, 31.53], [-5.2, 1.59, 31.46], [-7.32, -2.59, 31.43], [-6.24, 0.7, 29.38], [-8.73, 1.51, 29.44], [-6.19, -1.77, 29.43], [-3.87, -2.66, 29.43], [-6.89, -2.45, 27.2], [-5.12, 1.63, 27.12], [-2.41, -1.57, 27.91], [-9.77, 0.89, 27.14], [-5.14, 3.93, 48.69], [-11.82, 1.69, 47.98], [-4.75, 1.64, 47.9], [-2.5, 0.86, 48.54], [-10.56, -2.88, 46.29], [-4.22, 4.79, 46.36], [-1.58, 1.42, 46.31], [-8.03, -6.13, 46.15], [-2.64, 0.53, 44.23], [-9.5, -1.91, 44.11], [-12.15, 1.44, 44.12], [-5.37, 4.07, 44.08], [-13.24, 0.54, 42.11], [-1.6, 1.47, 42.03], [-4.25, 4.85, 42.03], [-10.71, -2.7, 41.95], [-5.33, 3.95, 40.0], [-2.51, -1.89, 39.92], [-9.56, -1.9, 39.92], [-2.8, 0.71, 39.84], [-10.64, -2.79, 37.89], [-4.29, 4.9, 37.81], [-1.65, 1.51, 37.81], [-8.1, -6.03, 37.73], [-2.73, 0.62, 35.78], [-9.59, -1.84, 35.7], [-2.55, -1.84, 35.7], [-5.48, 4.15, 35.62], [-8.04, -6.12, 33.67], [-1.69, 1.57, 33.59], [-4.34, 4.95, 33.59], [-10.79, -2.59, 33.51], [-5.38, 4.07, 31.56], [-7.02, -5.2, 31.4], [-9.66, -1.82, 31.5], [-2.84, 0.79, 31.39], [-10.74, -2.76, 29.47], [-4.36, 5.04, 29.36], [-1.67, 1.55, 29.36], [-8.09, -5.88, 29.07], [-2.54, 0.73, 27.21], [-9.33, -1.62, 27.63], [-6.87, -5.02, 26.95], [-5.57, 4.33, 27.15]], "relaxed_positions_A": [[-10.57, 2.34, 7.31], [-8.81, 3.3, 7.84], [-5.28, -1.42, 7.95], [-10.57, 0.38, 8.28], [-8.81, 1.32, 8.94], [-8.81, 3.8, 9.89], [-5.28, -2.02, 10.56], [-3.52, -0.13, 10.76], [-8.81, 1.79, 10.97], [-5.29, -4.02, 11.59], [-5.28, -1.59, 12.64], [-3.52, -0.64, 13.3], [-8.81, 1.27, 13.47], [-5.28, -3.6, 13.65], [-3.52, -2.64, 14.31], [-3.52, -0.22, 15.36], [-8.81, 0.74, 16.02], [-10.57, 2.64, 16.2], [-3.52, -2.22, 16.38], [-5.28, -1.27, 17.03], [-8.81, 1.16, 18.09], [-10.57, 2.12, 18.74], [-8.81, 4.02, 18.92], [-5.28, -0.85, 19.1], [-10.57, 0.11, 19.76], [-10.59, 2.53, 20.84], [-8.81, 3.51, 21.35], [-5.27, -1.34, 21.63], [-10.6, 0.53, 21.88], [-8.8, 1.45, 22.49], [-8.77, 3.93, 23.35], [-5.22, -1.88, 24.05], [-10.61, -0.14, 24.47], [-8.72, 2.08, 24.42], [-5.1, -3.71, 25.17], [-7.05, 2.34, 7.31], [-5.29, 3.3, 7.84], [-7.04, 5.35, 7.95], [-7.05, 0.38, 8.28], [-5.29, 1.32, 8.94], [-5.28, 3.8, 9.89], [-7.05, 4.75, 10.56], [-5.29, 6.64, 10.76], [-5.28, 1.79, 10.97], [-7.05, 2.75, 11.59], [-7.05, 5.18, 12.64], [-5.28, 6.13, 13.3], [-5.28, 1.27, 13.47], [-7.05, 3.17, 13.65], [-5.28, 4.12, 14.31], [-5.28, 6.55, 15.36], [-5.28, 0.74, 16.02], [-7.05, 2.64, 16.2], [-5.28, 4.54, 16.38], [-1.76, -1.27, 17.03], [-5.28, 1.16, 18.09], [-7.05, 2.12, 18.74], [-5.28, 4.02, 18.92], [-1.76, -0.85, 19.1], [-7.05, 0.11, 19.76], [-7.05, 2.53, 20.81], [-5.29, 3.45, 21.48], [-1.75, -1.34, 21.61], [-7.05, 0.5, 21.84], [-5.31, 1.44, 22.56], [-5.27, 4.04, 23.44], [-7.04, 4.92, 24.04], [-7.15, -0.05, 24.64], [-5.3, 1.85, 24.81], [-7.07, 3.07, 25.15], [-3.53, 2.34, 7.31], [-10.57, -3.47, 7.84], [-12.33, -1.42, 7.95], [-3.53, 0.38, 8.28], [-1.77, 1.32, 8.94], [-10.57, -2.97, 9.89], [-12.33, -2.02, 10.56], [-10.57, -0.13, 10.76], [-1.76, 1.79, 10.97], [-3.52, 2.75, 11.59], [-12.33, -1.59, 12.64], [-10.57, -0.64, 13.3], [-1.76, 1.27, 13.47], [-3.52, 3.17, 13.65], [-10.57, -2.64, 14.31], [-10.57, -0.22, 15.36], [-1.76, 0.74, 16.02], [-3.52, 2.64, 16.2], [-10.57, -2.22, 16.38], [-12.33, -1.27, 17.03], [-1.76, 1.16, 18.09], [-3.52, 2.12, 18.74], [-10.57, -2.75, 18.92], [-12.33, -0.85, 19.1], [-3.52, 0.11, 19.76], [-3.52, 2.53, 20.83], [-10.56, -3.23, 21.37], [-12.33, -1.33, 21.63], [-3.53, 0.53, 21.86], [-1.74, 1.42, 22.53], [-10.56, -2.84, 23.39], [-12.31, -1.88, 24.08], [-3.54, -0.16, 24.47], [-1.74, 2.07, 24.45], [-3.44, 3.01, 25.11], [-8.81, -4.42, 7.31], [-7.05, -3.47, 7.84], [-8.8, -1.42, 7.95], [-8.81, -6.39, 8.28], [-12.33, 1.32, 8.94], [-7.05, -2.97, 9.89], [-8.81, -2.02, 10.56], [-7.05, -0.13, 10.76], [-7.05, -4.98, 10.97], [-8.81, -4.02, 11.59], [-8.81, -1.59, 12.64], [-7.05, -0.64, 13.3], [-12.33, 1.27, 13.47], [-8.81, -3.6, 13.65], [-7.05, -2.64, 14.31], [-7.05, -0.22, 15.36], [-12.33, 0.74, 16.02], [-8.81, -4.13, 16.2], [-7.05, -2.22, 16.38], [-8.81, -1.27, 17.03], [-12.33, 1.16, 18.09], [-8.81, -4.65, 18.74], [-7.05, -2.75, 18.92], [-8.81, -0.85, 19.1], [-8.81, -6.66, 19.76], [-8.82, -4.24, 20.81], [-7.07, -3.32, 21.53], [-8.8, -1.36, 21.62], [-8.81, -6.24, 21.81], [-7.11, -5.33, 22.57], [-7.01, -2.72, 23.51], [-8.82, -1.87, 24.14], [-5.42, 6.56, 24.82], [-7.07, -4.91, 24.95], [-8.87, -3.78, 25.14], [-9.53, 0.53, 48.72], [-7.4, 5.07, 48.01], [-9.13, -1.75, 47.93], [-6.89, -2.53, 48.56], [-6.14, 0.49, 46.32], [-8.61, 1.4, 46.39], [-5.97, -1.98, 46.34], [-3.61, -2.76, 46.18], [-7.02, -2.86, 44.26], [-5.08, 1.46, 44.13], [-7.73, 4.81, 44.15], [-9.76, 0.68, 44.11], [-8.82, 3.92, 42.14], [-5.99, -1.93, 42.06], [-8.64, 1.45, 42.05], [-6.28, 0.68, 41.97], [-9.72, 0.56, 40.03], [-6.89, -5.28, 39.95], [-5.14, 1.48, 39.94], [-7.18, -2.68, 39.86], [-6.21, 0.58, 37.92], [-8.67, 1.51, 37.84], [-6.04, -1.88, 37.84], [-3.68, -2.66, 37.75], [-7.12, -2.77, 35.81], [-5.17, 1.54, 35.73], [-6.94, -5.24, 35.73], [-9.87, 0.75, 35.64], [-3.61, -2.75, 33.7], [-6.07, -1.82, 33.62], [-8.72, 1.55, 33.62], [-6.36, 0.78, 33.53], [-9.82, 0.62, 31.63], [-2.52, -1.81, 31.55], [-5.19, 1.59, 31.48], [-7.31, -2.61, 31.47], [-6.2, 0.69, 29.39], [-8.71, 1.49, 29.47], [-6.18, -1.78, 29.48], [-3.87, -2.69, 29.47], [-6.85, -2.44, 27.24], [-5.08, 1.62, 27.13], [-2.39, -1.58, 27.97], [-9.78, 0.9, 27.19], [-5.12, 3.92, 48.72], [-11.8, 1.68, 48.01], [-4.73, 1.63, 47.93], [-2.49, 0.85, 48.56], [-10.54, -2.89, 46.32], [-4.2, 4.78, 46.39], [-1.56, 1.41, 46.34], [-8.01, -6.14, 46.18], [-2.62, 0.52, 44.26], [-9.48, -1.92, 44.13], [-12.13, 1.43, 44.15], [-5.35, 4.06, 44.11], [-13.22, 0.53, 42.14], [-1.59, 1.46, 42.06], [-4.24, 4.83, 42.05], [-10.69, -2.71, 41.97], [-5.31, 3.94, 40.03], [-2.49, -1.9, 39.95], [-9.54, -1.91, 39.94], [-2.78, 0.7, 39.86], [-10.62, -2.8, 37.92], [-4.27, 4.89, 37.84], [-1.63, 1.5, 37.84], [-8.08, -6.04, 37.75], [-2.71, 0.61, 35.81], [-9.57, -1.85, 35.73], [-2.53, -1.86, 35.73], [-5.46, 4.14, 35.64], [-8.02, -6.13, 33.7], [-1.67, 1.56, 33.62], [-4.32, 4.94, 33.62], [-10.77, -2.6, 33.53], [-5.34, 4.06, 31.58], [-6.99, -5.22, 31.43], [-9.65, -1.84, 31.5], [-2.84, 0.79, 31.43], [-10.69, -2.76, 29.44], [-4.32, 5.05, 29.37], [-1.65, 1.53, 29.4], [-8.07, -5.87, 29.1], [-2.51, 0.71, 27.25], [-9.31, -1.62, 27.54], [-6.85, -4.99, 26.96], [-5.56, 4.31, 27.19]], "largest_force_eV_per_A": 0.034}, "run_times": ["structure search with the learned potential PET-MAD and D3 (228 atoms): 384 s on 16 vCPUs (Intel Xeon).", "r²SCAN+rVV10 potentials and edges of a bulk crystal in our DFT code, 2 runs (4 to 5 atoms): 5 to 6 s each on 16 vCPUs (AMD EPYC).", "HSE06 band edges of a bulk crystal in our DFT code, 2 runs (4 to 5 atoms): 5 to 7 s each on 16 vCPUs (AMD EPYC).", "r²SCAN+rVV10 relaxation of a slab in our DFT code, 3 runs (88 to 228 atoms): 65 to 1,570 s each on 16 vCPUs (AMD EPYC, Intel Xeon).", "r²SCAN+rVV10 single point of a slab in our DFT code, 3 runs (88 to 228 atoms): 47 to 1,040 s each on 16 vCPUs (AMD EPYC, Intel Xeon)."]}